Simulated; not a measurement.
{"property": "energy of slip along a plane", "host": "Si", "host_structure": "diamond-cubic", "slip": "slip by 1/6[1 1 -2] on (1 1 1), in the glide set", "condition": "+2% of biaxial strain", "series": ["The slip by 1/6[1 1 -2] on (1 1 1), in the glide set in diamond-cubic Si, by biaxial strain"], "definition": "It's the generalised stacking-fault energy: the excess over the perfect crystal, for each unit of area, as the crystal above a plane slips on that below. Its highest value is the unstable fault energy, and isn't a dislocation's Peierls barrier. On the straight path the atoms and the cell relax only along the normal. No atom relaxes along the vector, and the plane keeps its smallest cell, so a lower route may exist. The strain lies in the fault's plane, and the crystal is free along the normal.", "method": "r²SCAN, with plane waves and PAW, in a leaning periodic cell of 14 atoms with no vacuum, and one slip plane in its 22 Å. The learned potential PET-MAD mapped 99 shifts, up to 0.8 Å to either side of the straight path, in the unstrained neutral crystal. It found no route over 4% lower, and r²SCAN's top fell by under 2% when it was shaken and freed sideways. The plane waves faded out smoothly about a cutoff of 300 eV, with Gaussian smearing of 0.05 eV, and energies are taken to zero width. It was relaxed on 7×7×1 (generalised) k-points, and its energy is on 12×12×1 (generalised). The DFT code's search for lower electronic states ran on each final structure, and included magnetic ones. HSE06, PBEsol and LDA repeated the highest points and the end as single points on r²SCAN's structures, at 300, 300 and 300 eV. The structures were scaled by 0.998 for PBEsol and 0.992 for LDA, which brings the pure host to that functional's own volume. HSE06 took the coarser mesh, and its energies add r²SCAN's change from that to the finer one. There is no spin–orbit coupling, and no vibration or temperature. Neighbours are listed out to 2.88 Å, or to 1.22 times the nearest one's distance if that is more.", "known_errors": "The energy of slip hasn't been checked against measurements. Cells half as long again moved six curves' tops by 0.3% on average. A search on a wider grid, with about four times the points, found no lower unbroken path for any of 20 curves drawn at random. The effect of strain or of carriers hasn't been checked against measurements.", "geometry_r2SCAN": {"vector_in_the_printed_cells_ang": [1.963, 1.134, 0.0], "its_length_ang": 2.267, "gap_between_the_atomic_planes_ang": 0.759}, "straight_path": {"highest_energy_mJ_per_m2": {"r2SCAN": 1801, "HSE06": 1886, "PBEsol": 1659, "LDA": 1682}, "agreement": "The methods agree on the sign. They span 227, or 13% of their mean size.", "its_share_of_the_vector": 0.5, "steepest_slope_r2SCAN_GPa": 26.54, "curve_r2SCAN": {"share_of_the_vector": [0.1, 0.2, 0.3, 0.4, 0.5, 0.6, 0.7, 0.8, 0.9, 1.0], "energy_mJ_per_m2": [285, 863, 1365, 1688, 1801, 1696, 1397, 914, 362, 80.8], "restoring_stress_GPa": [22.41, 25.24, 18.95, 9.52, 0.28, -9.07, -17.56, -23.73, -21.96, 0.0], "expansion_along_the_normal_ang": [0.04, 0.1, 0.17, 0.21, 0.23, 0.22, 0.18, 0.14, 0.09, 0.06], "gap_on_the_mesh_eV": [0.35, 0.0, 0.0, 0.0, 0.0, 0.0, 0.0, 0.0, 0.16, 0.84], "shortest_distance_across_the_plane_ang": ["Si–Si 2.31", "Si–Si 2.27", "Si–Si 2.25", "Si–Si 2.25", "Si–Si 2.25", "Si–Si 2.25", "Si–Si 2.26", "Si–Si 2.27", "Si–Si 2.31", "Si–Si 2.39"]}, "at_the_highest_point_r2SCAN": {"on_the_coarser_mesh_mJ_per_m2": 1837, "nearest_inequivalent_atoms": [{"element": "Si", "height_ang": -3.62, "neighbours_ang": "1 Si at 2.361, 3 Si at 2.386"}, {"element": "Si", "height_ang": -2.88, "neighbours_ang": "1 Si at 2.330, 3 Si at 2.386"}, {"element": "Si", "height_ang": -0.55, "neighbours_ang": "2 Si at 2.248, 1 Si at 2.330"}], "cell_ang": [[3.927, 0.0, 0.0], [1.963, 3.401, 0.0], [-0.982, 1.7, 22.06]], "atoms_ang": ["Si 1.963 1.134 0.246", "Si 1.963 1.134 2.605", "Si 3.927 2.267 3.359", "Si 3.927 2.267 5.720", "Si 1.963 3.401 6.462", "Si 1.963 3.401 8.793", "Si 2.945 1.700 9.887", "Si 2.945 1.700 12.218", "Si 0.982 2.834 12.960", "Si 0.982 2.834 15.321", "Si 2.945 3.968 16.074", "Si 2.945 3.968 18.434", "Si 2.945 1.700 19.190", "Si 2.945 1.700 21.550"]}}, "energy_at_the_straight_path's_end_mJ_per_m2": {"r2SCAN": 80.8, "HSE06": 72.2, "PBEsol": 59.9, "LDA": 62.8}, "perfect_crystal_r2SCAN": {"space_group": "Fd-3m (227)", "unstrained_cell_to_which_the_indices_refer": {"a_ang": 5.444, "b_ang": 5.444, "c_ang": 5.444, "alpha": 90.0, "beta": 90.0, "gamma": 90.0}, "bulk_modulus_at_fixed_shape_and_sites_GPa": 97, "unstrained_gap_eV": 0.77, "stress_xx_yy_zz_GPa_tension_positive": [4.3, 4.3, 0.0], "atoms": [{"element": "Si", "neighbours_ang": "1 Si at 2.360, 3 Si at 2.391", "bader_charge_e": 0.0}]}, "run_times": ["r²SCAN relaxation of the perfect crystal, in the DFT code (2 atoms): 6 s on 8 vCPUs (AMD EPYC).", "a search of paths of slip on the learned potential PET-MAD (8 atoms): 19 s on 16 vCPUs (AMD EPYC).", "r²SCAN single points of the perfect crystal, in the DFT code (14 atoms): 26 s on 8 vCPUs (AMD EPYC).", "r²SCAN relaxations and single points along a slip, in the DFT code, 2 runs (14 atoms): 19 to 124 s each on 16 vCPUs (AMD EPYC).", "HSE06 single points on r²SCAN's structures, in the DFT code (14 atoms): 15 s on one H200.", "PBEsol search for the perfect crystal's volume, in the DFT code (2 atoms): 4 s on 8 vCPUs (AMD EPYC).", "PBEsol single points on r²SCAN's structures, in the DFT code (14 atoms): 21 s on 16 vCPUs (AMD EPYC).", "LDA search for the perfect crystal's volume, in the DFT code (2 atoms): 4 s on 8 vCPUs (AMD EPYC).", "LDA single points on r²SCAN's structures, in the DFT code (14 atoms): 19 s on 16 vCPUs (AMD EPYC)."]}